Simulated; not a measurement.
{"formula": "Cs2HfBi2", "space_group": "Ibam", "property": "band gap", "method": {"name": "HSE06, without phonons or spin–orbit coupling, but for the values that name the coupling", "program": "dft", "known_error": "In our tests on 27 semiconductors to which it gave under 1 eV, HSE06 missed the measured gap by 0.2 eV on average."}, "notes": ["HSE06's band edges were sought on its k-mesh, at points where the ground state's bands lie at or near their edges, and where its own levels pointed to a narrower gap. So a place that symmetry doesn't fix is usually taken from those bands, and is only rough.", "The change that spin–orbit coupling makes to the gap is from HSE06 made self-consistent with it.", "In our tests on 16 gaps under 4 eV, HSE06 with the coupling was 0.2 eV narrower than measured on average, and it can be 1 eV narrower in an ionic crystal.", "Coordinates of k are in the reciprocal axes of the conventional cell.", "The remaining notes are on the crystal's structure and ground state.", "The ground state's two gaps alone don't show whether spin–orbit coupling has inverted the bands."], "caution": "Some of these results are doubtful; see the notes after them.", "values": {"band_gap_eV": 0.64, "gap_type": "indirect", "valence_top_at": "zone-boundary point k = (0, 1, 0)", "conduction_bottom_at": "near k = (0.56, 0, 0)", "least_direct_gap_eV": 0.72, "least_direct_gap_at": "near k = (0.2, 1, 0)", "band_gap_with_spin_orbit_eV": 0.53, "least_direct_gap_with_spin_orbit_eV": 0.62}, "structure": {"cell": {"a": 8.337, "b": 15.682, "c": 7.301}, "sites": [["Cs", "8j", 0.1512, 0.3497, 0], ["Hf", "4a", 0, 0, 0.25], ["Bi", "8j", 0.1838, 0.1018, 0]], "relaxed_in": "r²SCAN+rVV10", "starting_structure": "a guess, made by putting other elements into another crystal's structure, and relaxing or resizing it with learned potentials"}, "ground_state": {"method": "r²SCAN+rVV10", "program": "dft", "energy_above_hull_meV_per_atom": 0, "band_gap_eV": 0.4, "band_gap_with_spin_orbit_eV": 0.31, "magnetic_order": "none"}, "notes_on_the_results": {"notes": ["In so narrow a gap the coupling may have inverted the bands, which this calculation doesn't check."]}, "run_times": {"this_property": ["HSE06 single point with band energies, 2 runs (10 atoms, 32 k-points, bands at 5 k-points): 28 to 40 s each on 32 vCPUs (Intel Xeon).", "HSE06 single point with band energies (10 atoms, 16 k-points, bands at 5 k-points): 30 s on 16 vCPUs (Intel Xeon).", "HSE06+SOC single point with band energies (10 atoms, 32 k-points, bands at 2 k-points): 3.7 min on 32 vCPUs (Intel Xeon).", "Together these used 2.7 vCPU-hours."]}}